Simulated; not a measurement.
{"property": "ideal tensile strength", "host": "Ag", "host_structure": "fcc", "load": "tension along [2 1 1]", "series": ["Ideal strengths of fcc Ag", "The ideal strength of fcc crystals in tension along [2 1 1]"], "definition": "The crystal is stretched along [2 1 1], which is z, with its atoms and the other five stresses relaxed. The x axis is along [0 1 -1]. The ideal strength is the first peak of the true stress against the engineering strain, along a path that keeps the cell's periodicity and the symmetry that the load leaves. It is an upper bound for a crystal with no defects, and real ones usually fail far below it.", "method": "r²SCAN, PBEsol and RPBE each relaxed the crystal and followed its own path, in VASP 6.6.1 (a patched build), in a cell of 1 atom with 39,304 k-points and Methfessel–Paxton smearing of 0.3 eV. All values are from plane waves to 600 eV and the PAW dataset Ag_sv_GW. Stresses were corrected for the basis's Pulay stress. An optimiser of ours relaxed whatever the load's symmetry leaves free, until what was left should change the stress by about 1% or 0.02 GPa, though a point, even the peak, can be some 6% high where the crystal is about to give way. The highest point was then nudged, within that symmetry, and relaxed again more tightly. A fall of under 2% or 0.12 GPa isn't counted as a peak. The peak is the highest calculated point, so its strain can be off by half a step, and its stress can be about 2% low. The runs had no spin. r²SCAN's path was tested near its highest stress, and further back if it was unstable there. The test took the phonons by finite displacements (Phonopy), at the 32 wavevectors of a supercell of 32 atoms with 240 k-points, and long waves in every direction from the elastic constants under that stress. It misses instabilities at other wavevectors, and any that has healed by that strain. Wavevectors are in the conventional cell's reciprocal vectors. There is no spin–orbit coupling, zero-point motion or temperature.", "known_errors": "On the cases calculated so far, the main method missed its check against published measurements, most of them taken from abstracts or at second hand: the limit in tension should be at least the strength of the best whiskers, nanowires and sheets, and was 2.4 times that at the median of 31 axes. But it was over 10% below in 5, mostly fcc metals along [1 1 0], whose measurements are themselves doubtful. Over all, the order was right in 84% of the pairs whose measurements differ by over 30%. In a sample of cases, a finer k-mesh with less smearing moved most peaks by under 1%, but several metals' by up to 7%. Where a curve pauses, the mesh can also decide whether that pause counts as the first peak, and so change the value severalfold. Single points in a second code, our DFT code, on the same structures gave most peak stresses within 2%, and all over 1 GPa within 6%. A metal's first slope is less certain than its peak. ", "peak_stress_GPa": {"r2SCAN": 6.74, "PBEsol": 8.07, "RPBE": 5.4}, "agreement": "The methods span 2.67 GPa, or 40% of their mean size.", "strain_at_the_peak_percent": {"r2SCAN": 17.5, "PBEsol": 17.5, "RPBE": 17.5}, "how_the_path_ends": {"r2SCAN, PBEsol and RPBE": "The stress passes through a smooth peak."}, "earlier_instability": "In r²SCAN the path becomes unstable at about 7.6% strain and 4.94 GPa, which is 73% of its highest stress, by a long elastic wave that runs along about (1, 0, 0) in x, y and z and moves the atoms along (0, -0.5, -0.8). Beyond that the crystal would leave this path. It may fail there, or turn into a less symmetric form that carries more, which wasn't followed.", "peak_stress_over_modulus_under_this_load_r2SCAN": 0.087, "unstrained_crystal": {"space_group": "Fm-3m (225)", "conventional_cell_to_which_the_indices_refer": {"r2SCAN": {"a_ang": 4.106}, "PBEsol": {"a_ang": 4.055}, "RPBE": {"a_ang": 4.211}}, "modulus_under_this_load_from_the_elastic_constants_r2SCAN_GPa": 77, "the_same_from_a_parabola_through_the_path's_first_three_points_r2SCAN_GPa": 75, "structure_r2SCAN": {"cell_ang": [[0.0, 2.371, 1.676], [-1.452, 0.0, 2.514], [1.452, 0.0, 2.514]], "atoms_ang": ["Ag 0.000 0.000 0.000"]}}, "path_r2SCAN": {"columns": ["strain_percent", "stress_GPa", "energy_meV_per_atom", "volume_change_percent", "strain_along_x_percent", "strain_along_y_percent", "the_Ag–Ag_bond_that_stretches_most_ang"], "rows": ["0.0 | 0.0 | 0.0 | 0.0 | 0.0 | 0.0 | 2.903", "1.0 | 0.75 | 0.4 | 0.2 | -0.5 | -0.3 | 2.922", "2.5 | 1.87 | 2.5 | 0.7 | -1.1 | -0.7 | 2.95", "5.0 | 3.59 | 9.8 | 1.5 | -1.8 | -1.5 | 3.001", "7.5 | 4.91 | 21.0 | 2.4 | -2.3 | -2.5 | 3.053", "10.0 | 5.8 | 34.9 | 3.3 | -2.7 | -3.5 | 3.106", "12.5 | 6.4 | 50.3 | 4.1 | -2.9 | -4.6 | 3.16", "15.0 | 6.7 | 66.7 | 4.9 | -3.2 | -5.7 | 3.215", "17.5 | 6.74 | 83.2 | 5.7 | -3.4 | -6.9 | 3.271", "20.0 | 6.6 | 99.4 | 6.4 | -3.5 | -8.2 | 3.327"]}, "tests_of_stability_r2SCAN": {"columns": ["strain_percent", "lowest_phonon", "stiffness_of_the_softest_long_wave_GPa"], "rows": ["5.0 | 1.48 THz at q = (0.5, 0.5, 0.5) | 5.9", "7.5 | 1.15 THz at q = (0.5, 0.5, 0.5) | 0.1", "10.0 | 0.72 THz at q = (0, 0.5, -0.5) | -3.2", "15.0 | 0.91i THz at q = (0, 0.5, -0.5) | -8.9"]}, "path_PBEsol_strain_percent_and_stress_GPa": "0.0 0.0; 1.0 0.95; 2.5 2.28; 5.0 4.28; 7.5 5.86; 10.0 6.91; 12.5 7.61; 15.0 7.98; 17.5 8.07; 20.0 7.97; 22.5 7.66", "path_RPBE_strain_percent_and_stress_GPa": "0.0 0.0; 1.0 0.62; 2.5 1.52; 5.0 2.85; 7.5 3.86; 10.0 4.58; 12.5 5.07; 15.0 5.35; 17.5 5.4; 20.0 5.33; 22.5 5.14", "at_the_highest_stress_r2SCAN": {"space_group": "C2/m (12)", "stresses_xx_yy_zz_yz_xz_xy_GPa_tension_positive": [0.0, -0.01, 6.74, 0.0, 0.0, 0.0], "bonds_in_the_cell_with_their_lengths_unstrained_and_here_ang": ["2 Ag–Ag: 2.90 to 3.27", "2 Ag–Ag: 2.90 to 2.87", "1 Ag–Ag: 2.90 to 2.82", "1 Ag–Ag: 2.90 to 2.81"], "structure": {"cell_ang": [[0.0, 2.207, 1.76], [-1.403, 0.0, 2.954], [1.403, 0.0, 2.954]], "atoms_ang": ["Ag 0.000 0.000 0.000"]}}, "run_times": ["r²SCAN relaxation of the crystal, in VASP (1 atoms): 276 s on 16 vCPUs (AMD EPYC).", "r²SCAN relaxations along the path, in VASP, 7 runs (1 atoms): 1,322 to 3,154 s each on 16 vCPUs (AMD EPYC, Intel Xeon).", "r²SCAN phonons and stiffness of the unstrained crystal, in VASP (32 atoms): 4,095 s on 32 vCPUs (AMD EPYC).", "r²SCAN phonons and stiffness of the strained crystal, in VASP, 4 runs (32 atoms): 14,422 to 16,384 s each on 32 vCPUs (AMD EPYC).", "PBEsol relaxation of the crystal, in VASP (1 atoms): 75 s on 16 vCPUs (AMD EPYC).", "PBEsol relaxations along the path, in VASP, 4 runs (1 atoms): 808 to 1,631 s each on 16 vCPUs (AMD EPYC, Intel Xeon).", "RPBE relaxation of the crystal, in VASP (1 atoms): 79 s on 16 vCPUs (AMD EPYC).", "RPBE relaxations along the path, in VASP, 6 runs (1 atoms): 1,265 to 2,099 s each on 16 vCPUs (AMD EPYC, Intel Xeon)."]}